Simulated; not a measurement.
{"series": "Diffusion of Se along grain boundaries of Cu (fcc)", "what_changes": "the boundary", "about": "These values are gathered from the members' own records, and the series may have further members that aren't given here. A pair of members is compared in the methods that have both. The methods disagree on it if two put it in opposite orders, each by more than any stated margin, and it's otherwise too close to tell if one is within that margin. Signs are counted likewise. A percentage is null where the mean size is within the margin. Agreement between methods doesn't show that they're right.", "quantities": [{"quantity": "activation energy in the easiest direction, in eV", "methods_and_checks": ["r²SCAN forms and saddles in the DFT code, from a learned potential's search, with the other methods as single points on those structures, scaled to their own lattices. They're at 0 K, with one defect in a small periodic cell. Each activation energy counts from the lowest state in its own cell, so a boundary that binds the mover can have a higher one than the crystal and still carry more. H, B, C, N and O were made to travel only as interstitials. This sort missed its lab check, of activation energies in metals. Differences between guests in one metal were off by 0.41 eV, or 148% of their measured size. Differences between metals' self-diffusion were off by 0.50 eV, or 54% of their measured size. Most guests' measurements are of the triple product, which includes segregation, and were compared with the route's top over the guest in the perfect crystal. The median of three of our higher-energy boundaries stood for a polycrystal. Each was taken in its easiest direction, though a real polycrystal needs the harder ones too."], "members": [{"member": "Σ3 (111)[1-10] symmetric tilt boundary", "r²SCAN": 1.56, "PBEsol": 1.72, "RPBE": 1.36}, {"member": "Σ11 (113)[1-10] symmetric tilt boundary", "r²SCAN": 1.19, "PBEsol": 1.29, "RPBE": 1.02}, {"member": "Σ5 (310)[001] symmetric tilt boundary", "r²SCAN": 1.02, "PBEsol": 1.01, "RPBE": 0.87}, {"member": "Σ5 (210)[001] symmetric tilt boundary", "note": "For Se in place of Cu, with one Cu vacancy, at the boundary: its highest hop along [001] moves 7 atoms at once, by 8.4 Å in all, in a cell only 8.8 Å wide, so its barrier may depend on that width.", "r²SCAN": 1.05, "PBEsol": 1.01, "RPBE": 0.86}], "agreement": {"margin": 0.05, "all methods": {"on_each_member's_sign": {"agree": 4, "disagree": 0}, "on_each_pair's_order": {"agree": 5, "disagree": 0, "too_close_to_tell": 1}}, "PBEsol against r²SCAN": {"on_each_member's_sign": {"agree": 4, "disagree": 0}, "on_each_pair's_order": {"agree": 5, "disagree": 0, "too_close_to_tell": 1}, "mean_difference": 0.0525, "mean_absolute_difference_as_percent_of_the_mean_size": 6.4, "mean_absolute_difference_in_changes_between_members_as_percent_of_their_mean_size": 40.3}, "RPBE against r²SCAN": {"on_each_member's_sign": {"agree": 4, "disagree": 0}, "on_each_pair's_order": {"agree": 5, "disagree": 0, "too_close_to_tell": 1}, "mean_difference": -0.177, "mean_absolute_difference_as_percent_of_the_mean_size": 14.7, "mean_absolute_difference_in_changes_between_members_as_percent_of_their_mean_size": 9.7}}}, {"quantity": "segregation energy of the lowest state, in eV (negative where it's bound)", "methods_and_checks": ["r²SCAN forms and saddles in the DFT code, from a learned potential's search, with the other methods as single points on those structures, scaled to their own lattices. They're at 0 K, with one defect in a small periodic cell. Each activation energy counts from the lowest state in its own cell, so a boundary that binds the mover can have a higher one than the crystal and still carry more. H, B, C, N and O were made to travel only as interstitials. This sort missed its lab check, of activation energies in metals. Differences between guests in one metal were off by 0.41 eV, or 148% of their measured size. Differences between metals' self-diffusion were off by 0.50 eV, or 54% of their measured size. Most guests' measurements are of the triple product, which includes segregation, and were compared with the route's top over the guest in the perfect crystal. The median of three of our higher-energy boundaries stood for a polycrystal. Each was taken in its easiest direction, though a real polycrystal needs the harder ones too."], "members": [{"member": "Σ3 (111)[1-10] symmetric tilt boundary", "r²SCAN": -0.01, "PBEsol": -0.01, "RPBE": 0.0}, {"member": "Σ11 (113)[1-10] symmetric tilt boundary", "r²SCAN": -0.35, "PBEsol": -0.33, "RPBE": -0.27}, {"member": "Σ5 (310)[001] symmetric tilt boundary", "r²SCAN": -0.92, "PBEsol": -0.81, "RPBE": -0.73}, {"member": "Σ5 (210)[001] symmetric tilt boundary", "note": "For Se in place of Cu, with one Cu vacancy, at the boundary: its highest hop along [001] moves 7 atoms at once, by 8.4 Å in all, in a cell only 8.8 Å wide, so its barrier may depend on that width.", "r²SCAN": -0.95, "PBEsol": -0.85, "RPBE": -0.77}], "agreement": {"margin": 0.05, "all methods": {"on_each_member's_sign": {"agree": 3, "disagree": 0, "too_close_to_tell": 1}, "on_each_pair's_order": {"agree": 5, "disagree": 0, "too_close_to_tell": 1}}, "PBEsol against r²SCAN": {"on_each_member's_sign": {"agree": 3, "disagree": 0, "too_close_to_tell": 1}, "on_each_pair's_order": {"agree": 5, "disagree": 0, "too_close_to_tell": 1}, "mean_difference": 0.0575, "mean_absolute_difference_as_percent_of_the_mean_size": 10.3, "mean_absolute_difference_in_changes_between_members_as_percent_of_their_mean_size": 12.1}, "RPBE against r²SCAN": {"on_each_member's_sign": {"agree": 3, "disagree": 0, "too_close_to_tell": 1}, "on_each_pair's_order": {"agree": 5, "disagree": 0, "too_close_to_tell": 1}, "mean_difference": 0.115, "mean_absolute_difference_as_percent_of_the_mean_size": 20.6, "mean_absolute_difference_in_changes_between_members_as_percent_of_their_mean_size": 18.9}}}, {"quantity": "activation energy in the easiest direction less the perfect crystal's, in eV", "methods_and_checks": ["r²SCAN forms and saddles in the DFT code, from a learned potential's search, with the other methods as single points on those structures, scaled to their own lattices. They're at 0 K, with one defect in a small periodic cell. Each activation energy counts from the lowest state in its own cell, so a boundary that binds the mover can have a higher one than the crystal and still carry more. H, B, C, N and O were made to travel only as interstitials. This sort missed its lab check, of activation energies in metals. Differences between guests in one metal were off by 0.41 eV, or 148% of their measured size. Differences between metals' self-diffusion were off by 0.50 eV, or 54% of their measured size. Most guests' measurements are of the triple product, which includes segregation, and were compared with the route's top over the guest in the perfect crystal. The median of three of our higher-energy boundaries stood for a polycrystal. Each was taken in its easiest direction, though a real polycrystal needs the harder ones too."], "members": [{"member": "Σ3 (111)[1-10] symmetric tilt boundary"}, {"member": "Σ11 (113)[1-10] symmetric tilt boundary", "r²SCAN": -0.39, "PBEsol": -0.45, "RPBE": -0.37}, {"member": "Σ5 (310)[001] symmetric tilt boundary", "r²SCAN": -0.56, "PBEsol": -0.72, "RPBE": -0.52}, {"member": "Σ5 (210)[001] symmetric tilt boundary", "note": "For Se in place of Cu, with one Cu vacancy, at the boundary: its highest hop along [001] moves 7 atoms at once, by 8.4 Å in all, in a cell only 8.8 Å wide, so its barrier may depend on that width.", "r²SCAN": -0.54, "PBEsol": -0.72, "RPBE": -0.52}]}, {"quantity": "activation energy of that mover's dilute flux in the easiest direction less the perfect crystal's, in eV (with the segregation energy counted)", "methods_and_checks": ["r²SCAN forms and saddles in the DFT code, from a learned potential's search, with the other methods as single points on those structures, scaled to their own lattices. They're at 0 K, with one defect in a small periodic cell. Each activation energy counts from the lowest state in its own cell, so a boundary that binds the mover can have a higher one than the crystal and still carry more. H, B, C, N and O were made to travel only as interstitials. This sort missed its lab check, of activation energies in metals. Differences between guests in one metal were off by 0.41 eV, or 148% of their measured size. Differences between metals' self-diffusion were off by 0.50 eV, or 54% of their measured size. Most guests' measurements are of the triple product, which includes segregation, and were compared with the route's top over the guest in the perfect crystal. The median of three of our higher-energy boundaries stood for a polycrystal. Each was taken in its easiest direction, though a real polycrystal needs the harder ones too."], "members": [{"member": "Σ3 (111)[1-10] symmetric tilt boundary"}, {"member": "Σ11 (113)[1-10] symmetric tilt boundary", "r²SCAN": -0.74, "PBEsol": -0.78, "RPBE": -0.64}, {"member": "Σ5 (310)[001] symmetric tilt boundary", "r²SCAN": -1.48, "PBEsol": -1.53, "RPBE": -1.25}, {"member": "Σ5 (210)[001] symmetric tilt boundary", "note": "For Se in place of Cu, with one Cu vacancy, at the boundary: its highest hop along [001] moves 7 atoms at once, by 8.4 Å in all, in a cell only 8.8 Å wide, so its barrier may depend on that width.", "r²SCAN": -1.49, "PBEsol": -1.58, "RPBE": -1.29}]}]}